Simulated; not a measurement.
{"material": "Pm-3m Ba₃SnO(111) on Pmn2₁ Cu₂HgSiSe₄(010)", "family": "metals on semiconductors and insulators", "design": {"substrate": "Cu2HgSiSe4", "film": "Ba3SnO", "fit": 1}, "method": "One abrupt interface between two stoichiometric slabs in vacuum, at 0 K, with the film strained to the substrate. Indices are on the axes of each space group's standard setting. Each crystal was relaxed beforehand in r²SCAN+rVV10 in VASP. The learned potential PET-MAD ranked its faces and endings, and with D3 chose the arrangement, and but for magnetic metals and some other magnets set the film's thinning and inner displacements and each slab's far face, which DFT holds as they are. r²SCAN+rVV10 in our DFT code (PAW, 480 eV, dipole correction) relaxed up to 6 Å on each side of the interface, and the same atoms of each slab alone, for up to three pairs of endings. The values are those of the pair with the highest work of separation less the cost of its two cuts, which is the potential's less what the bare slabs gain in DFT. Band edges are those of the unstrained bulk crystals in HSE06, plus any spin–orbit shift from r²SCAN in VASP, lined up by the atoms' potentials in each slab's middle, and followed to the interface along any field there.", "check_against_measurements": {"summary": "The barriers were compared with published measurements on 249 pairs, whatever face was measured and with a pair's two barriers related by its measured gap, and were 0.45 eV off for electrons and 0.53 for holes (root mean square), with the largest misses on wide gaps. Their differences between two substrates under one metal beat predicting none, though for electrons only narrowly without the gaps of over 5 eV, but those between two metals on one substrate didn't: they were 0.44 eV off against 0.38, though 70% of those measured at 0.2 eV or more had the right sign. The works were compared with those of 62 pairs, mostly from liquid drops on ceramics or glass and then raised by 28% (the median by which the solid metals' calculated surface energies exceed their liquids' measured surface tensions), and were 0.76 J/m² too high on average, most of all on nitrides, SiC and diamond, and their differences were worse than predicting none (1.04 against 0.54 J/m²). The dipole is unchecked. Where two metals' barriers were calculated to differ by 0.65 eV or more, the measured difference was typically a third of that, so a ranking of metals is the calculation's, and may not hold in real contacts. The 25 electron barriers that were calculated at 0.6 eV or less, with 1.5 eV or more for holes, were 0.5 eV too low on average. About a fifth of the library was added after this comparison: most of its magnets, ordered alloys and semimetals, every crystal of over 24 atoms, and those with Pr, Nd or a noble gas. Eleven electron barriers with those metals, seven of them Cr's, were then 0.77 eV off, or 0.43 without Cr on BN, which was 2.2 eV too low. Three more were stopped unfinished.", "properties": {"electron barrier": {"bar": "missed, with an error in a change of substrate of 0.63 eV, against a bar of 0.40 and 1.31 for predicting no change", "least_change_taken_as_resolved": "0.65 eV"}, "hole barrier": {"bar": "missed, with an error in a change of substrate of 0.80 eV, against a bar of 0.40 and 1.71 for predicting no change", "least_change_taken_as_resolved": "0.8 eV"}}, "failed": {"a barrier's change between two metals on one substrate": "an error of 0.44 eV, against a bar of 0.40 and 0.38 for predicting no change", "work of separation": "an error in a change of 1.04 J/m², against a bar of 0.45 and 0.54 for predicting no change"}}, "known_limit": "Against measurements of liquid metals on crystals with a gap, this method's works of separation did worse than predicting no change. They are those of ideal, clean faces, and can be many times the measured ones, above all on diamond, SiC and nitrides.", "warnings": ["Spin–orbit coupling may close or invert Cu₂HgSiSe₄'s gap, which these edges don't allow for, so they may be out by a few tenths of an eV.", "Nothing tests how far the two crystals would react in time, or whether this interface could be grown. Other faces, endings or oxygen contents can give very different values."], "caution": "Some of these results are doubtful; see the notes after them.", "substrate": {"formula": "Cu2HgSiSe4", "space_group": "Pmn2_1", "lattice_lengths_A": [8.003, 6.772, 6.574], "face": "(010)", "cells_in_the_ending": 1, "outer_planes_before_relaxing": "Cu₂Se₂, SiSe at 1.0 Å, HgSe at 1.3 Å", "on_the_relaxed_bare_face": "each element's outermost atom lies at a depth of 0.0 Å for Se, 0.9 Å for Cu, 1.2 Å for Si and 1.3 Å for Hg", "hse06_gap_eV": 1.04, "r2scan_rvv10_gap_without_spin_orbit_coupling_eV": 0.31, "spin_orbit_coupling_included": true, "bare_ionisation_energy_eV": 5.53, "bare_electron_affinity_eV": 4.49}, "film": {"formula": "Ba3SnO", "space_group": "Pm-3m", "lattice_lengths_A": [5.438, 5.438, 5.438], "face": "(111)", "cells_in_the_ending": 1, "outer_planes_before_relaxing": "Ba₃Sn, O at 1.6 Å", "on_the_relaxed_bare_face": "each element's outermost atom lies at a depth of 0.0 Å for Ba, 0.1 Å for Sn and 1.3 Å for O", "note": "The lattice lengths are the unstrained crystal's, and the bare levels the strained film's.", "bare_work_function_eV": 2.57}, "fit": "2 cells of Ba₃SnO(111) on 2 of Cu₂HgSiSe₄(010), with [10-1] along [100], in 105.2 Å² and 168 atoms; the film is strained by +4.1% and −1.3% in the plane and −0.6% along its normal", "values": {"electron_barrier_eV": 0.13, "hole_barrier_eV": 0.91, "work_of_separation_J_per_m2": 1.21, "shortest_distance_across_A": 2.56, "interface_dipole_eV": -2.06}, "standard_errors": {"electron_barrier_eV": 0.2, "hole_barrier_eV": 0.2, "interface_dipole_eV": 0.2}, "definitions": {"electron_barrier_eV": "The substrate's conduction edge less the Fermi level.", "hole_barrier_eV": "The Fermi level less the substrate's valence edge.", "work_of_separation_J_per_m2": "The energy to part the interface into two relaxed slabs, with the film still strained.", "shortest_distance_across_A": "The shortest distance between an atom of the substrate and one of the film.", "interface_dipole_eV": "How far joining raises the film's levels against the substrate's, from where a common vacuum level puts them.", "standard_errors": "Rough allowances for tied endings, a field in a slab, charge in r²SCAN's bands or a semimetal's gap on the k-mesh. They aren't statistical, and leave out the method's own error."}, "search": ["the learned potential PET-MAD, with D3's dispersion, relaxed 32 placings of 2 pairs of endings, and has a work of separation of 1.18 J/m² for this one", "Cu₂HgSiSe₄ ends, before relaxing and in one cell of its face, in Cu₂Se₂, SiSe at 1.0 Å, HgSe at 1.3 Å", "Ba₃SnO ends, before relaxing and in one cell of its face, in Ba₃Sn, O at 1.6 Å"], "other_endings": ["in the same DFT with Ba₃SnO ending in O, Ba₃Sn at 1.6 Å, which ranks 0.22 J/m² behind: electron barrier −0.14 eV, hole barrier 1.18 eV, dipole −1.67 eV and work of separation 0.99 J/m², with a bare work function of 2.68 eV for Ba₃SnO and O–Cu nearest across (its joined cell's furthest atom, of Cu, moved 1.06 Å; less sure, for charge in r²SCAN's own bands and a negative barrier)"], "bonding": "shortest distance across 2.56 Å (Sn–Cu, the film's atom first); contacts within 1.17 times their covalent radii and 0.7 Å of both atoms' shortest: Sn–Cu 1.9 per nm² at 2.56 Å, Ba–Se 13.3 per nm² at 3.24–3.85 Å, Ba–Cu 1.9 per nm² at 3.40–3.41 Å, Ba–Si 1.9 per nm² at 3.74–3.77 Å", "structure": {"cell_A": [[0.0, 8.003, 0.0], [-13.148, 0.0, 0.0], [0.0, 0.0, 51.2]], "symbols": "Se Se Cu Cu Se Si Hg Se Se Hg Si Se Cu Cu Se Se Se Se Cu Cu Se Si Hg Se Se Hg Si Se Cu Cu Se Se Se Se Cu Cu Se Si Hg Se Se Hg Si Se Cu Cu Se Se Se Se Cu Cu Se Si Hg Se Se Hg Si Se Cu Cu Se Se Se Se Cu Cu Se Si Hg Se Se Hg Si Se Cu Cu Se Se Se Se Cu Cu Se Si Hg Se Se Hg Si Se Cu Cu Se Se Se Se Cu Cu Se Si Hg Se Se Hg Si Se Cu Cu Se Se Se Se Cu Cu Se Si Hg Se Se Hg Si Se Cu Cu Se Se O Ba Ba Ba Sn O Ba Ba Ba Sn O Ba Ba Ba Sn O Ba Ba Ba Sn O Ba Ba Ba Sn O Ba Ba Ba Sn O Ba Ba Ba Sn O Ba Ba Ba Sn", "substrate_atoms": 128, "positions_from_the_learned_potential_A": [[-5.67, 2.2, 6.79], [-5.67, 5.8, 6.79], [-3.51, 2.07, 7.66], [-3.51, 5.92, 7.66], [-2.19, 4.0, 7.52], [-6.49, 4.0, 7.93], [-13.02, 0.01, 8.08], [-2.58, 8.0, 8.22], [-5.96, 4.0, 10.18], [-3.28, 4.0, 10.05], [-3.24, 8.0, 10.41], [-5.53, 8.0, 10.61], [-6.57, 2.01, 11.36], [-6.57, 5.99, 11.36], [-2.38, 1.81, 11.49], [-2.38, 6.19, 11.49], [-5.67, 2.19, 13.6], [-5.67, 5.82, 13.6], [-3.28, 1.99, 13.73], [-3.28, 6.01, 13.73], [-2.24, 4.0, 14.5], [-6.52, 4.0, 14.72], [-0.01, 0.0, 14.9], [-2.67, 0.0, 14.91], [-5.95, 4.0, 16.95], [-3.3, 4.0, 16.96], [-3.23, 0.0, 17.14], [-5.53, 0.0, 17.36], [-6.57, 2.01, 18.13], [-6.57, 5.99, 18.13], [-2.38, 1.81, 18.26], [-2.38, 6.19, 18.26], [-5.67, 2.19, 20.37], [-5.67, 5.82, 20.37], [-3.28, 1.99, 20.5], [-3.28, 6.01, 20.5], [-2.24, 4.0, 21.27], [-6.52, 4.0, 21.49], [-0.01, 0.0, 21.67], [-2.67, 0.0, 21.68], [-5.95, 4.0, 23.72], [-3.3, 4.0, 23.73], [-3.23, 0.0, 23.91], [-5.53, 0.0, 24.13], [-6.57, 2.01, 24.9], [-6.57, 5.99, 24.9], [-2.38, 1.81, 25.03], [-2.38, 6.19, 25.03], [-5.67, 2.19, 27.14], [-5.67, 5.82, 27.14], [-3.29, 1.95, 27.26], [-3.3, 6.01, 27.23], [-2.21, 4.0, 27.94], [-6.51, 4.0, 28.23], [-13.13, 7.97, 28.52], [-2.7, 7.97, 28.45], [-5.97, 3.99, 30.52], [-3.38, 3.82, 30.25], [-3.2, 7.99, 30.67], [-5.41, 0.25, 31.16], [-6.59, 2.27, 32.22], [-6.55, 6.29, 30.6], [-2.12, 1.78, 31.66], [-2.43, 6.08, 31.73], [-12.24, 2.2, 6.79], [-12.24, 5.8, 6.79], [-10.09, 2.07, 7.66], [-10.09, 5.92, 7.66], [-8.76, 4.0, 7.52], [-13.06, 4.0, 7.93], [-6.45, 0.01, 8.08], [-9.16, 8.0, 8.22], [-12.53, 4.0, 10.18], [-9.86, 4.0, 10.05], [-9.82, 8.0, 10.41], [-12.1, 8.0, 10.61], [-13.14, 2.01, 11.36], [-13.14, 5.99, 11.36], [-8.95, 1.81, 11.49], [-8.95, 6.19, 11.49], [-12.24, 2.19, 13.6], [-12.24, 5.82, 13.6], [-9.85, 1.99, 13.73], [-9.85, 6.01, 13.73], [-8.81, 4.0, 14.5], [-13.1, 4.0, 14.72], [-6.58, 0.0, 14.9], [-9.24, 0.0, 14.91], [-12.53, 4.0, 16.95], [-9.87, 4.0, 16.96], [-9.81, 0.0, 17.14], [-12.1, 0.0, 17.36], [-13.14, 2.01, 18.13], [-13.14, 5.99, 18.13], [-8.95, 1.81, 18.26], [-8.95, 6.19, 18.26], [-12.24, 2.19, 20.37], [-12.24, 5.82, 20.37], [-9.85, 1.99, 20.5], [-9.85, 6.01, 20.5], [-8.81, 4.0, 21.27], [-13.1, 4.0, 21.49], [-6.58, 0.0, 21.67], [-9.24, 0.0, 21.68], [-12.53, 4.0, 23.72], [-9.87, 4.0, 23.73], [-9.81, 0.0, 23.91], [-12.1, 0.0, 24.13], [-13.14, 2.01, 24.9], [-13.14, 5.99, 24.9], [-8.95, 1.81, 25.03], [-8.95, 6.19, 25.03], [-12.24, 2.19, 27.14], [-12.24, 5.82, 27.14], [-9.88, 2.0, 27.23], [-9.86, 6.06, 27.26], [-8.78, 4.01, 27.94], [-13.09, 4.0, 28.23], [-6.55, 0.03, 28.52], [-9.27, 0.04, 28.45], [-12.54, 4.02, 30.52], [-9.95, 4.21, 30.25], [-9.77, 0.03, 30.67], [-11.99, 7.76, 31.15], [-13.12, 1.73, 30.6], [-0.02, 5.74, 32.23], [-9.0, 1.94, 31.73], [-8.69, 6.24, 31.66], [-10.0, 2.01, 44.41], [-8.93, 0.05, 43.78], [-12.23, 2.01, 43.74], [-8.92, 3.97, 43.76], [-12.19, 6.02, 43.36], [-7.77, 6.01, 41.93], [-6.71, 4.03, 40.49], [-9.97, 6.02, 40.5], [-6.71, 0.01, 40.5], [-10.01, 2.01, 40.34], [-12.17, 6.01, 38.88], [-11.16, 3.96, 37.35], [-7.86, 2.08, 37.53], [-11.16, 7.92, 37.28], [-7.71, 6.05, 37.27], [-9.89, 2.06, 35.51], [-8.55, 0.12, 34.44], [-5.22, 5.96, 33.78], [-8.71, 4.08, 34.34], [-12.12, 5.85, 34.54], [-3.42, 6.01, 44.41], [-2.35, 4.05, 43.78], [-5.66, 6.01, 43.74], [-2.35, 7.97, 43.76], [-5.61, 2.01, 43.36], [-1.19, 2.01, 41.93], [-0.14, 0.03, 40.49], [-3.4, 2.01, 40.5], [-0.14, 4.01, 40.5], [-3.44, 6.01, 40.34], [-5.6, 2.01, 38.88], [-4.59, 0.1, 37.29], [-1.28, 5.95, 37.53], [-4.58, 4.06, 37.34], [-1.14, 1.97, 37.27], [-3.31, 5.96, 35.52], [-2.14, 3.94, 34.35], [-11.8, 2.06, 33.77], [-1.98, 7.9, 34.44], [-5.54, 2.17, 34.53]], "relaxed_positions_A": [[-5.67, 2.2, 6.79], [-5.67, 5.8, 6.79], [-3.51, 2.07, 7.66], [-3.51, 5.92, 7.66], [-2.19, 4.0, 7.52], [-6.49, 4.0, 7.93], [-13.02, 0.01, 8.08], [-2.58, 8.0, 8.22], [-5.96, 4.0, 10.18], [-3.28, 4.0, 10.05], [-3.24, 8.0, 10.41], [-5.53, 8.0, 10.61], [-6.57, 2.01, 11.36], [-6.57, 5.99, 11.36], [-2.38, 1.81, 11.49], [-2.38, 6.19, 11.49], [-5.67, 2.19, 13.6], [-5.67, 5.82, 13.6], [-3.28, 1.99, 13.73], [-3.28, 6.01, 13.73], [-2.24, 4.0, 14.5], [-6.52, 4.0, 14.72], [-0.01, 0.0, 14.9], [-2.67, 0.0, 14.91], [-5.95, 4.0, 16.95], [-3.3, 4.0, 16.96], [-3.23, 0.0, 17.14], [-5.53, 0.0, 17.36], [-6.57, 2.01, 18.13], [-6.57, 5.99, 18.13], [-2.38, 1.81, 18.26], [-2.38, 6.19, 18.26], [-5.67, 2.19, 20.37], [-5.67, 5.82, 20.37], [-3.28, 1.99, 20.5], [-3.28, 6.01, 20.5], [-2.24, 4.0, 21.27], [-6.52, 4.0, 21.49], [-0.01, 0.0, 21.67], [-2.67, 0.0, 21.68], [-5.95, 4.0, 23.72], [-3.3, 4.0, 23.73], [-3.23, 0.0, 23.91], [-5.53, 0.0, 24.13], [-6.57, 2.01, 24.9], [-6.57, 5.99, 24.9], [-2.38, 1.81, 25.03], [-2.38, 6.19, 25.03], [-5.67, 2.19, 27.14], [-5.67, 5.82, 27.14], [-3.28, 1.98, 27.29], [-3.3, 6.02, 27.26], [-2.19, 4.02, 27.97], [-6.46, 4.02, 28.2], [-13.05, 7.89, 28.77], [-2.83, 7.99, 28.53], [-5.88, 4.09, 30.51], [-3.32, 3.74, 30.28], [-3.18, 7.95, 30.77], [-5.19, 0.25, 31.83], [-6.47, 2.4, 32.25], [-6.35, 6.46, 30.74], [-1.97, 1.78, 31.67], [-2.32, 6.01, 31.72], [-12.24, 2.2, 6.79], [-12.24, 5.8, 6.79], [-10.09, 2.07, 7.66], [-10.09, 5.92, 7.66], [-8.76, 4.0, 7.52], [-13.06, 4.0, 7.93], [-6.45, 0.01, 8.08], [-9.16, 8.0, 8.22], [-12.53, 4.0, 10.18], [-9.86, 4.0, 10.05], [-9.82, 8.0, 10.41], [-12.1, 8.0, 10.61], [-13.14, 2.01, 11.36], [-13.14, 5.99, 11.36], [-8.95, 1.81, 11.49], [-8.95, 6.19, 11.49], [-12.24, 2.19, 13.6], [-12.24, 5.82, 13.6], [-9.85, 1.99, 13.73], [-9.85, 6.01, 13.73], [-8.81, 4.0, 14.5], [-13.1, 4.0, 14.72], [-6.58, 0.0, 14.9], [-9.24, 0.0, 14.91], [-12.53, 4.0, 16.95], [-9.87, 4.0, 16.96], [-9.81, 0.0, 17.14], [-12.1, 0.0, 17.36], [-13.14, 2.01, 18.13], [-13.14, 5.99, 18.13], [-8.95, 1.81, 18.26], [-8.95, 6.19, 18.26], [-12.24, 2.19, 20.37], [-12.24, 5.82, 20.37], [-9.85, 1.99, 20.5], [-9.85, 6.01, 20.5], [-8.81, 4.0, 21.27], [-13.1, 4.0, 21.49], [-6.58, 0.0, 21.67], [-9.24, 0.0, 21.68], [-12.53, 4.0, 23.72], [-9.87, 4.0, 23.73], [-9.81, 0.0, 23.91], [-12.1, 0.0, 24.13], [-13.14, 2.01, 24.9], [-13.14, 5.99, 24.9], [-8.95, 1.81, 25.03], [-8.95, 6.19, 25.03], [-12.24, 2.19, 27.14], [-12.24, 5.82, 27.14], [-9.87, 1.99, 27.26], [-9.85, 6.02, 27.29], [-8.76, 3.99, 27.96], [-13.04, 3.99, 28.2], [-6.45, 0.12, 28.82], [-9.41, 0.01, 28.52], [-12.45, 3.93, 30.5], [-9.87, 4.27, 30.28], [-9.75, 0.05, 30.75], [-11.8, 7.75, 31.73], [-12.94, 1.58, 30.69], [0.11, 5.61, 32.25], [-8.9, 1.98, 31.72], [-8.55, 6.24, 31.68], [-10.02, 2.0, 44.44], [-8.95, 0.04, 43.81], [-12.25, 2.0, 43.77], [-8.95, 3.96, 43.8], [-12.21, 6.01, 43.39], [-7.79, 6.0, 41.97], [-6.74, 4.03, 40.52], [-9.99, 6.01, 40.53], [-6.73, -0.0, 40.53], [-10.04, 2.0, 40.38], [-12.2, 6.0, 38.92], [-11.13, 3.95, 37.42], [-7.84, 2.06, 37.49], [-11.17, 7.96, 37.33], [-7.78, 6.01, 37.27], [-9.95, 2.06, 35.58], [-8.7, 0.11, 34.37], [-5.35, 5.78, 33.91], [-8.79, 4.07, 34.31], [-12.15, 5.8, 34.63], [-3.44, 6.0, 44.44], [-2.38, 4.04, 43.81], [-5.68, 6.0, 43.77], [-2.37, 7.96, 43.8], [-5.63, 2.01, 43.39], [-1.21, 2.0, 41.97], [-0.16, 0.02, 40.52], [-3.42, 2.01, 40.53], [-0.16, 4.0, 40.53], [-3.46, 6.0, 40.38], [-5.62, 2.0, 38.92], [-4.61, 0.04, 37.34], [-1.27, 5.96, 37.49], [-4.54, 4.05, 37.42], [-1.2, 1.99, 37.27], [-3.37, 5.94, 35.59], [-2.2, 3.94, 34.32], [-11.92, 2.19, 33.89], [-2.16, 7.9, 34.37], [-5.58, 2.21, 34.64]], "largest_force_eV_per_A": 0.06}, "notes_on_the_results": {"warnings": ["The Fermi level has reached r²SCAN's own conduction band, whose carriers hold it back, so the barriers are less sure. The edges are read just behind the relaxed atoms.", "Ba₃SnO has few states at its Fermi level, which its faces, strain or doping can therefore move, and it's calculated without spin–orbit coupling. On this k-mesh its slab shows a gap of 0.22 eV, within which that level is unsure, and the standard errors allow half of it."]}, "run_times": ["structure search with the learned potential PET-MAD and D3 (168 atoms): 311 s on 16 vCPUs (AMD EPYC).", "r²SCAN+rVV10 potentials and edges of a bulk crystal in our DFT code (16 atoms): 11 s on 16 vCPUs (AMD EPYC).", "HSE06 band edges of a bulk crystal in our DFT code (16 atoms): 12 s on 16 vCPUs (AMD EPYC).", "r²SCAN+rVV10 relaxation of a slab in our DFT code, 2 runs (128 to 168 atoms): 237 to 1,477 s each on 16 vCPUs (AMD EPYC).", "r²SCAN+rVV10 single point of a slab in our DFT code, 2 runs (128 to 168 atoms): 277 to 489 s each on 60 vCPUs (AMD EPYC).", "r²SCAN+rVV10 relaxation of a slab in our DFT code, 3 runs (40 to 168 atoms): 145 to 7,873 s each on 16 vCPUs (AMD EPYC).", "r²SCAN+rVV10 single point of a slab in our DFT code, 2 runs (40 atoms): 184 to 235 s each on 16 vCPUs (AMD EPYC).", "r²SCAN+rVV10 single point of a slab in our DFT code (168 atoms): 2,711 s on 60 vCPUs (AMD EPYC)."]}